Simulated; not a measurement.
{"series": "Ag clusters on monolayer WSe₂", "what_changes": "the number of atoms", "about": "These values are gathered from the members' own records, and the series may have further members that aren't given here. A pair of members is compared in the methods that have both. The methods disagree on it if two put it in opposite orders, each by more than any stated margin, and it's otherwise too close to tell if one is within that margin. Signs are counted likewise. A percentage is null where the mean size is within the margin. Agreement between methods doesn't show that they're right.", "quantities": [{"quantity": "heaped less flat, for the whole cluster (positive if flat is lower), in eV", "methods_and_checks": ["Slab DFT in our DFT code, on the lowest flat and heaped clusters that a search with learned potentials and DFT found. Each semilocal method relaxed those, and any hybrid's or VASP's values are single points. A positive binding is a gain. One that breaks or much stretches a bond of the slab counts as reacted, and is used only where no other was found, or where most clusters react. A cluster is heaped if an atom sits on top of others, or stands over 1.2 Å above one and clearly further from the slab, so an upright one counts. Any other is called flat, and can be tilted, puckered or even three-dimensional. Either may be a saddle. This method missed our own marks against measurements. In r²SCAN+rVV10, dimers' binding on metals had a median error of 47% (0.09 eV; always guessing the measured median gives 34%), too strong in 6 of 14, with the right sign in 10 of 11 changes over 0.1 eV. Lone atoms' binding, nearly all on metals, had a median error of 26% (0.53 eV; always guessing the measured median gives 15%), too strong in 21 of 26, with the right sign in 48 of 62 changes over 0.1 eV. Whether the flat cluster of six is the lower gave the observed wetting in 50 of 59 pairs, and wrongly said 'wets' in 9 and 'does not wet' in 0, while guessing that metals alone are wetted gets 50. No nitride, silica or passivated face was among these. The search can miss a form's lowest cluster, and the slab, its mesh or a sheet's cell can be too small. A search of twice the effort from another seed, on 25 random pairs whose surface mostly stays intact, ended over 0.1 eV lower for 8 of 129 structures and as much higher for 1 (by at most 1.2 eV, or 11% of that one's binding against free atoms). It found 6 forms that the first hadn't, and missed 3. With a denser mesh (and a metal one layer thicker) or a wider sheet, the binding per atom of 12 clusters of four against free atoms moved by at most 0.09 eV (2%). Heaped less flat moved by at most 0.11 eV (10% of its mean size), but for one case whose new search missed the lowest heap, by 2.0 eV."], "members": [{"member": "2 atoms", "r²SCAN+rVV10": 0.04, "PBEsol": 0.0, "rev-vdW-DF2": -0.04, "HSE06+D3(BJ)": 0.09}, {"member": "3 atoms", "r²SCAN+rVV10": -0.21, "PBEsol": -0.28}, {"member": "4 atoms", "r²SCAN+rVV10": -0.14, "PBEsol": -0.19, "HSE06+D3(BJ)": -0.08}, {"member": "5 atoms", "note": "Its flat form's atoms differ in height by 1.1 Å, so that form isn't a level layer. Its own record lists doubts.", "r²SCAN+rVV10": 0.03, "PBEsol": 0.03, "rev-vdW-DF2": 0.04}, {"member": "6 atoms", "note": "Its flat form's atoms differ in height by 0.9 Å, so that form isn't a level layer. Its own record lists doubts.", "r²SCAN+rVV10": -0.23, "PBEsol": -0.25, "rev-vdW-DF2": -0.12, "HSE06+D3(BJ)": -0.17}], "agreement": {"margin": 0.05, "all methods": {"on_each_member's_sign": {"agree": 3, "disagree": 0, "too_close_to_tell": 2}, "on_each_pair's_order": {"agree": 8, "disagree": 0, "too_close_to_tell": 2}}, "PBEsol against r²SCAN+rVV10": {"on_each_member's_sign": {"agree": 3, "disagree": 0, "too_close_to_tell": 2}, "on_each_pair's_order": {"agree": 8, "disagree": 0, "too_close_to_tell": 2}, "mean_difference": -0.036, "mean_absolute_difference_as_percent_of_the_mean_size": 27.7, "mean_absolute_difference_in_changes_between_members_as_percent_of_their_mean_size": 21.8}, "rev-vdW-DF2 against r²SCAN+rVV10": {"on_each_member's_sign": {"agree": 1, "disagree": 0, "too_close_to_tell": 2}, "on_each_pair's_order": {"agree": 2, "disagree": 0, "too_close_to_tell": 1}, "mean_difference": 0.0133, "mean_absolute_difference_as_percent_of_the_mean_size": 66.7, "mean_absolute_difference_in_changes_between_members_as_percent_of_their_mean_size": 70.4}, "HSE06+D3(BJ) against r²SCAN+rVV10": {"on_each_member's_sign": {"agree": 2, "disagree": 0, "too_close_to_tell": 1}, "on_each_pair's_order": {"agree": 3, "disagree": 0}, "mean_difference": 0.0567, "mean_absolute_difference_as_percent_of_the_mean_size": 41.5, "mean_absolute_difference_in_changes_between_members_as_percent_of_their_mean_size": 3.7}}}, {"quantity": "binding of the last atom, against a lone adatom, in eV", "methods_and_checks": ["Slab DFT in our DFT code, on the lowest flat and heaped clusters that a search with learned potentials and DFT found. Each semilocal method relaxed those, and any hybrid's or VASP's values are single points. A positive binding is a gain. One that breaks or much stretches a bond of the slab counts as reacted, and is used only where no other was found, or where most clusters react. A cluster is heaped if an atom sits on top of others, or stands over 1.2 Å above one and clearly further from the slab, so an upright one counts. Any other is called flat, and can be tilted, puckered or even three-dimensional. Either may be a saddle. This method missed our own marks against measurements. In r²SCAN+rVV10, dimers' binding on metals had a median error of 47% (0.09 eV; always guessing the measured median gives 34%), too strong in 6 of 14, with the right sign in 10 of 11 changes over 0.1 eV. Lone atoms' binding, nearly all on metals, had a median error of 26% (0.53 eV; always guessing the measured median gives 15%), too strong in 21 of 26, with the right sign in 48 of 62 changes over 0.1 eV. Whether the flat cluster of six is the lower gave the observed wetting in 50 of 59 pairs, and wrongly said 'wets' in 9 and 'does not wet' in 0, while guessing that metals alone are wetted gets 50. No nitride, silica or passivated face was among these. The search can miss a form's lowest cluster, and the slab, its mesh or a sheet's cell can be too small. A search of twice the effort from another seed, on 25 random pairs whose surface mostly stays intact, ended over 0.1 eV lower for 8 of 129 structures and as much higher for 1 (by at most 1.2 eV, or 11% of that one's binding against free atoms). It found 6 forms that the first hadn't, and missed 3. With a denser mesh (and a metal one layer thicker) or a wider sheet, the binding per atom of 12 clusters of four against free atoms moved by at most 0.09 eV (2%). Heaped less flat moved by at most 0.11 eV (10% of its mean size), but for one case whose new search missed the lowest heap, by 2.0 eV."], "members": [{"member": "2 atoms", "r²SCAN+rVV10": 1.19, "PBEsol": 1.21, "rev-vdW-DF2": 1.22, "HSE06+D3(BJ)": 1.11}, {"member": "3 atoms", "r²SCAN+rVV10": 1.1, "PBEsol": 1.11, "rev-vdW-DF2": 0.93}, {"member": "4 atoms", "r²SCAN+rVV10": 1.48, "PBEsol": 1.46, "rev-vdW-DF2": 1.39}, {"member": "5 atoms", "note": "Its flat form's atoms differ in height by 1.1 Å, so that form isn't a level layer. Its own record lists doubts.", "r²SCAN+rVV10": 1.42, "PBEsol": 1.36, "rev-vdW-DF2": 1.26}, {"member": "6 atoms", "note": "Its flat form's atoms differ in height by 0.9 Å, so that form isn't a level layer. Its own record lists doubts.", "r²SCAN+rVV10": 2.1, "PBEsol": 2.1, "rev-vdW-DF2": 1.91}], "agreement": {"margin": 0.05, "all methods": {"on_each_member's_sign": {"agree": 5, "disagree": 0}, "on_each_pair's_order": {"agree": 9, "disagree": 0, "too_close_to_tell": 1}}, "PBEsol against r²SCAN+rVV10": {"on_each_member's_sign": {"agree": 5, "disagree": 0}, "on_each_pair's_order": {"agree": 10, "disagree": 0}, "mean_difference": -0.01, "mean_absolute_difference_as_percent_of_the_mean_size": 1.5, "mean_absolute_difference_in_changes_between_members_as_percent_of_their_mean_size": 8.3}, "rev-vdW-DF2 against r²SCAN+rVV10": {"on_each_member's_sign": {"agree": 5, "disagree": 0}, "on_each_pair's_order": {"agree": 9, "disagree": 0, "too_close_to_tell": 1}, "mean_difference": -0.116, "mean_absolute_difference_as_percent_of_the_mean_size": 8.8, "mean_absolute_difference_in_changes_between_members_as_percent_of_their_mean_size": 22.7}}}, {"quantity": "energy per atom over the bulk metal, in eV", "methods_and_checks": ["Slab DFT in our DFT code, on the lowest flat and heaped clusters that a search with learned potentials and DFT found. Each semilocal method relaxed those, and any hybrid's or VASP's values are single points. A positive binding is a gain. One that breaks or much stretches a bond of the slab counts as reacted, and is used only where no other was found, or where most clusters react. A cluster is heaped if an atom sits on top of others, or stands over 1.2 Å above one and clearly further from the slab, so an upright one counts. Any other is called flat, and can be tilted, puckered or even three-dimensional. Either may be a saddle. This method missed our own marks against measurements. In r²SCAN+rVV10, dimers' binding on metals had a median error of 47% (0.09 eV; always guessing the measured median gives 34%), too strong in 6 of 14, with the right sign in 10 of 11 changes over 0.1 eV. Lone atoms' binding, nearly all on metals, had a median error of 26% (0.53 eV; always guessing the measured median gives 15%), too strong in 21 of 26, with the right sign in 48 of 62 changes over 0.1 eV. Whether the flat cluster of six is the lower gave the observed wetting in 50 of 59 pairs, and wrongly said 'wets' in 9 and 'does not wet' in 0, while guessing that metals alone are wetted gets 50. No nitride, silica or passivated face was among these. The search can miss a form's lowest cluster, and the slab, its mesh or a sheet's cell can be too small. A search of twice the effort from another seed, on 25 random pairs whose surface mostly stays intact, ended over 0.1 eV lower for 8 of 129 structures and as much higher for 1 (by at most 1.2 eV, or 11% of that one's binding against free atoms). It found 6 forms that the first hadn't, and missed 3. With a denser mesh (and a metal one layer thicker) or a wider sheet, the binding per atom of 12 clusters of four against free atoms moved by at most 0.09 eV (2%). Heaped less flat moved by at most 0.11 eV (10% of its mean size), but for one case whose new search missed the lowest heap, by 2.0 eV."], "members": [{"member": "2 atoms", "r²SCAN+rVV10": 1.87, "PBEsol": 1.79, "rev-vdW-DF2": 1.57}, {"member": "3 atoms", "r²SCAN+rVV10": 1.7, "PBEsol": 1.62, "rev-vdW-DF2": 1.46}, {"member": "4 atoms", "r²SCAN+rVV10": 1.52, "PBEsol": 1.45, "rev-vdW-DF2": 1.3}, {"member": "5 atoms", "note": "Its flat form's atoms differ in height by 1.1 Å, so that form isn't a level layer. Its own record lists doubts.", "r²SCAN+rVV10": 1.43, "PBEsol": 1.37, "rev-vdW-DF2": 1.22}, {"member": "6 atoms", "note": "Its flat form's atoms differ in height by 0.9 Å, so that form isn't a level layer. Its own record lists doubts.", "r²SCAN+rVV10": 1.25, "PBEsol": 1.19, "rev-vdW-DF2": 1.06}], "agreement": {"margin": 0.04, "all methods": {"on_each_member's_sign": {"agree": 5, "disagree": 0}, "on_each_pair's_order": {"agree": 10, "disagree": 0}}, "PBEsol against r²SCAN+rVV10": {"on_each_member's_sign": {"agree": 5, "disagree": 0}, "on_each_pair's_order": {"agree": 10, "disagree": 0}, "mean_difference": -0.07, "mean_absolute_difference_as_percent_of_the_mean_size": 4.5, "mean_absolute_difference_in_changes_between_members_as_percent_of_their_mean_size": 4.0}, "rev-vdW-DF2 against r²SCAN+rVV10": {"on_each_member's_sign": {"agree": 5, "disagree": 0}, "on_each_pair's_order": {"agree": 10, "disagree": 0}, "mean_difference": -0.232, "mean_absolute_difference_as_percent_of_the_mean_size": 14.9, "mean_absolute_difference_in_changes_between_members_as_percent_of_their_mean_size": 16.6}}}]}